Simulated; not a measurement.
{"formula": "Ru3Al2Si3", "space_group": "P-1", "property": "infrared spectrum", "method": {"name": "r²SCAN, from the harmonic vibrations at Γ and the Born charges", "program": "dft", "known_error": "In our tests of r²SCAN on 200 measured infrared and Raman lines of 41 crystals, half of the frequencies were within 1.6% and nine in ten within 7%, soft ones worst, but no intensity was compared with a measurement."}, "notes": ["By symmetry, the optical modes are 24Ag, seen in Raman spectra alone; and 21Au, seen in infrared spectra alone.", "Only a few kinds of bond are examined in naming a mode's motion, so it may also stretch others.", "The lines are at their harmonic, transverse frequencies. Stability away from Γ wasn't calculated. Intensities are areas, averaged over directions and for a mole of the formula as it's written. A relative one has the largest as 100, and is null where symmetry forbids the line. Only the main shares of the kinetic energy are given.", "The remaining notes are on the crystal's structure and ground state.", "In an intermetallic compound, boride, carbide or silicide of a transition metal, the gap in r²SCAN can be too wide as well as too narrow."], "caution": "Some of these results are doubtful; see the notes after them.", "values": {"infrared_active_lines": 21, "strongest_line_cm-1": null}, "structure": {"cell": {"a": 4.756, "b": 6.635, "c": 7.817, "alpha": 102.7, "beta": 106.35, "gamma": 100.59}, "sites": [["Ru", "2i", 0.0399, 0.2886, 0.4217], ["Ru", "2i", 0.1372, 0.32, 0.0571], ["Ru", "2i", 0.3683, 0.0269, 0.2343], ["Al", "2i", 0.048, 0.643, 0.2681], ["Al", "2i", 0.4219, 0.6749, 0.0592], ["Si", "2i", 0.1891, 0.9771, 0.8884], ["Si", "2i", 0.2657, 0.0253, 0.5227], ["Si", "2i", 0.4589, 0.5848, 0.6484]], "relaxed_in": "r²SCAN", "starting_structure": "a guess, made by putting other elements into another crystal's structure, and relaxing or resizing it with learned potentials"}, "ground_state": {"method": "r²SCAN", "program": "dft", "energy_above_hull_meV_per_atom": 0, "magnetic_order": "none"}, "notes_on_the_results": {"notes": ["In r²SCAN the least direct gap is only 0.19 eV, under our limit of 0.3 eV, below which the response to a field may not be converged. So the spectrum's numbers are only as calculated, and none but the number of lines counts as a value.", "The second strongest line, at 366 cm⁻¹, is 98% as strong as the strongest, so a small error could make them change places.", "The Born charges, as means over directions and each element's atoms, are −5.88 for Ru, 3.09 for Al and 3.82 for Si. A line's dipole needn't follow from the mean Born charges, since their principal values run from −7.29 to −4.86 for Ru, from 2.44 to 3.84 for Al and from 2.56 to 5.22 for Si."]}, "run_times": {"this_property": ["r²SCAN DFPT Γ-point phonons, permittivity and Born charges with their ground state (16 atoms, 192 k-points, further k-points of its own for the field's response): 3.0 min on 16 vCPUs (AMD EPYC)."]}}